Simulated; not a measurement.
{"material": "P6₃/mmc AlTi₄N₃(0001) on P-3m1 Ge₂Sb₂Te₅(0001)", "family": "metals on semiconductors and insulators", "design": {"substrate": "Ge2Sb2Te5", "film": "AlTi4N3", "fit": 1}, "method": "One abrupt interface between two stoichiometric slabs in vacuum, at 0 K, with the film strained to the substrate. Indices are on the axes of each space group's standard setting. Each crystal was relaxed beforehand in r²SCAN+rVV10 in VASP. The learned potential PET-MAD ranked its faces and endings, and with D3 chose the arrangement, and but for magnetic metals and some other magnets set the film's thinning and inner displacements and each slab's far face, which DFT holds as they are. r²SCAN+rVV10 in our DFT code (PAW, 480 eV, dipole correction) relaxed up to 6 Å on each side of the interface, and the same atoms of each slab alone, for up to three pairs of endings. The values are those of the pair with the highest work of separation less the cost of its two cuts, which is the potential's less what the bare slabs gain in DFT. Band edges are those of the unstrained bulk crystals in HSE06, plus any spin–orbit shift from r²SCAN in VASP, lined up by the atoms' potentials in each slab's middle, and followed to the interface along any field there.", "check_against_measurements": {"summary": "The barriers were compared with published measurements on 249 pairs, whatever face was measured and with a pair's two barriers related by its measured gap, and were 0.45 eV off for electrons and 0.53 for holes (root mean square), with the largest misses on wide gaps. Their differences between two substrates under one metal beat predicting none, though for electrons only narrowly without the gaps of over 5 eV, but those between two metals on one substrate didn't: they were 0.44 eV off against 0.38, though 70% of those measured at 0.2 eV or more had the right sign. The works were compared with those of 62 pairs, mostly from liquid drops on ceramics or glass and then raised by 28% (the median by which the solid metals' calculated surface energies exceed their liquids' measured surface tensions), and were 0.76 J/m² too high on average, most of all on nitrides, SiC and diamond, and their differences were worse than predicting none (1.04 against 0.54 J/m²). The dipole is unchecked. Where two metals' barriers were calculated to differ by 0.65 eV or more, the measured difference was typically a third of that, so a ranking of metals is the calculation's, and may not hold in real contacts. The 25 electron barriers that were calculated at 0.6 eV or less, with 1.5 eV or more for holes, were 0.5 eV too low on average. About a fifth of the library was added after this comparison: most of its magnets, ordered alloys and semimetals, every crystal of over 24 atoms, and those with Pr, Nd or a noble gas. Eleven electron barriers with those metals, seven of them Cr's, were then 0.77 eV off, or 0.43 without Cr on BN, which was 2.2 eV too low. Three more were stopped unfinished.", "properties": {"electron barrier": {"bar": "missed, with an error in a change of substrate of 0.63 eV, against a bar of 0.40 and 1.31 for predicting no change", "least_change_taken_as_resolved": "0.65 eV"}, "hole barrier": {"bar": "missed, with an error in a change of substrate of 0.80 eV, against a bar of 0.40 and 1.71 for predicting no change", "least_change_taken_as_resolved": "0.8 eV"}}, "failed": {"a barrier's change between two metals on one substrate": "an error of 0.44 eV, against a bar of 0.40 and 0.38 for predicting no change", "work of separation": "an error in a change of 1.04 J/m², against a bar of 0.45 and 0.54 for predicting no change"}}, "known_limit": "Against measurements of liquid metals on crystals with a gap, this method's works of separation did worse than predicting no change. They are those of ideal, clean faces, and can be many times the measured ones, above all on diamond, SiC and nitrides.", "warnings": ["Spin–orbit coupling may close or invert Ge₂Sb₂Te₅'s gap, which these edges don't allow for, so they may be out by a few tenths of an eV.", "Ge₂Sb₂Te₅ is a small ordered cell, which stands for a crystal whose mixed atoms are usually disordered. Its gap and band edges may differ from a random one's by a few tenths of an eV.", "Nothing tests how far the two crystals would react in time, or whether this interface could be grown. Other faces, endings or oxygen contents can give very different values."], "caution": "Some of these results are doubtful; see the notes after them.", "substrate": {"formula": "Ge2Sb2Te5", "space_group": "P-3m1", "lattice_lengths_A": [4.243, 4.243, 17.33], "face": "(0001)", "cells_in_the_ending": 1, "outer_planes_before_relaxing": "Te, Sb at 1.7 Å", "on_the_relaxed_bare_face": "each element's outermost atom lies at a depth of 0.0 Å for Te, 1.7 Å for Sb and 5.4 Å for Ge", "hse06_gap_eV": 0.33, "r2scan_rvv10_gap_without_spin_orbit_coupling_eV": 0.37, "spin_orbit_coupling_included": true, "bare_ionisation_energy_eV": 4.66, "bare_electron_affinity_eV": 4.33}, "film": {"formula": "AlTi4N3", "space_group": "P6_3/mmc", "lattice_lengths_A": [2.978, 2.978, 23.392], "face": "(0001)", "cells_in_the_ending": 1, "outer_planes_before_relaxing": "Ti, N at 1.2 Å, Ti at 2.4 Å", "on_the_relaxed_bare_face": "each element's outermost atom lies at a depth of 0.0 Å for Ti, 1.0 Å for N and 9.1 Å for Al", "note": "The lattice lengths are the unstrained crystal's, and the bare levels the strained film's.", "bare_work_function_eV": 4.87}, "fit": "13 cells of AlTi₄N₃(0001) on 7 of Ge₂Sb₂Te₅(0001), with [52-70] along [5-4-10], in 109.2 Å² and 230 atoms; the film is strained by +4.5% and +4.5% in the plane and −2.6% along its normal", "values": {"electron_barrier_eV": -0.15, "hole_barrier_eV": 0.48, "work_of_separation_J_per_m2": 1.97, "shortest_distance_across_A": 2.64, "interface_dipole_eV": 0.69}, "standard_errors": {"electron_barrier_eV": 0.2, "hole_barrier_eV": 0.2, "interface_dipole_eV": 0.2}, "definitions": {"electron_barrier_eV": "The substrate's conduction edge less the Fermi level.", "hole_barrier_eV": "The Fermi level less the substrate's valence edge.", "work_of_separation_J_per_m2": "The energy to part the interface into two relaxed slabs, with the film still strained.", "shortest_distance_across_A": "The shortest distance between an atom of the substrate and one of the film.", "interface_dipole_eV": "How far joining raises the film's levels against the substrate's, from where a common vacuum level puts them.", "standard_errors": "Rough allowances for tied endings, a field in a slab, charge in r²SCAN's bands or a semimetal's gap on the k-mesh. They aren't statistical, and leave out the method's own error."}, "search": ["the learned potential PET-MAD, with D3's dispersion, relaxed 32 placings of 2 pairs of endings, and has a work of separation of 2.38 J/m² for this one", "Ge₂Sb₂Te₅ ends, before relaxing and in one cell of its face, in Te, Sb at 1.7 Å", "AlTi₄N₃ ends, before relaxing and in one cell of its face, in Ti, N at 1.2 Å, Ti at 2.4 Å"], "other_endings": ["in the same DFT with AlTi₄N₃ ending in Al, Ti at 2.2 Å, which ranks 0.95 J/m² behind: electron barrier −0.07 eV, hole barrier 0.41 eV, dipole −0.21 eV and work of separation 1.02 J/m², with a bare work function of 4.04 eV for AlTi₄N₃ and Al–Te nearest across (its joined cell's furthest atom, of Sb, moved 1.43 Å; less sure, for charge in r²SCAN's own bands, a negative barrier and a rearranged joined cell)"], "bonding": "shortest distance across 2.64 Å (Ti–Te, the film's atom first); contacts within 1.17 times their covalent radii and 0.7 Å of both atoms' shortest: Ti–Te 17.4 per nm² at 2.64–3.12 Å", "structure": {"cell_A": [[-2.122, 11.024, 0.0], [-8.487, -7.35, 0.0], [0.0, 0.0, 57.6]], "symbols": "Te Sb Te Ge Te Ge Te Sb Te Te Sb Te Ge Te Ge Te Sb Te Te Sb Te Ge Te Ge Te Sb Te Te Sb Te Ge Te Ge Te Sb Te Te Sb Te Ge Te Ge Te Sb Te Te Sb Te Ge Te Ge Te Sb Te Te Sb Te Ge Te Ge Te Sb Te Te Sb Te Ge Te Ge Te Sb Te Te Sb Te Ge Te Ge Te Sb Te Te Sb Te Ge Te Ge Te Sb Te Te Sb Te Ge Te Ge Te Sb Te Te Sb Te Ge Te Ge Te Sb Te Te Sb Te Ge Te Ge Te Sb Te Te Sb Te Ge Te Ge Te Sb Te Al Ti N Ti N Ti N Ti Al Ti N Ti N Ti N Ti Al Ti N Ti N Ti N Ti Al Ti N Ti N Ti N Ti Al Ti N Ti N Ti N Ti Al Ti N Ti N Ti N Ti Al Ti N Ti N Ti N Ti Al Ti N Ti N Ti N Ti Al Ti N Ti N Ti N Ti Al Ti N Ti N Ti N Ti Al Ti N Ti N Ti N Ti Al Ti N Ti N Ti N Ti Al Ti N Ti N Ti N Ti", "substrate_atoms": 126, "positions_from_the_learned_potential_A": [[-4.24, -2.45, 7.2], [-6.36, -3.67, 8.91], [-6.36, -1.22, 10.92], [-4.24, -2.45, 12.58], [-6.36, -3.67, 14.3], [-6.36, -1.22, 16.02], [-4.24, -2.45, 17.68], [-6.36, -3.67, 19.71], [-6.36, -1.22, 21.41], [-4.24, -2.45, 24.52], [-6.36, -3.67, 26.23], [-6.36, -1.22, 28.26], [-4.24, -2.45, 29.92], [-6.36, -3.67, 31.63], [-6.36, -1.22, 33.35], [-4.19, -2.47, 35.05], [-6.35, -3.62, 37.03], [-6.48, -1.07, 39.06], [-6.36, 1.23, 7.2], [-8.48, 0.0, 8.91], [-8.48, 2.45, 10.92], [-6.36, 1.22, 12.58], [-8.49, -0.0, 14.3], [-8.49, 2.45, 16.02], [-6.36, 1.22, 17.68], [-8.49, -0.0, 19.71], [-8.49, 2.45, 21.41], [-6.36, 1.22, 24.52], [-8.49, -0.0, 26.23], [-8.49, 2.45, 28.26], [-6.36, 1.22, 29.92], [-8.49, -0.0, 31.63], [-8.49, 2.45, 33.35], [-6.36, 1.22, 35.45], [-8.62, 0.02, 37.11], [-8.23, 2.45, 39.06], [-2.12, 1.23, 7.2], [-4.24, 0.0, 8.91], [-4.24, 2.45, 10.92], [-2.12, 1.22, 12.58], [-4.24, -0.0, 14.3], [-4.24, 2.45, 16.02], [-2.12, 1.22, 17.68], [-4.24, -0.0, 19.71], [-4.24, 2.45, 21.41], [-2.12, 1.22, 24.52], [-4.24, -0.0, 26.23], [-4.24, 2.45, 28.26], [-2.12, 1.22, 29.92], [-4.24, -0.0, 31.63], [-4.24, 2.45, 33.35], [-2.09, 1.17, 35.27], [-4.19, -0.14, 37.11], [-4.36, 2.23, 39.07], [-4.24, 4.9, 7.2], [-6.36, 3.68, 8.91], [-6.36, 6.13, 10.92], [-4.24, 4.9, 12.58], [-6.36, 3.67, 14.3], [-6.36, 6.12, 16.02], [-4.24, 4.9, 17.68], [-6.36, 3.67, 19.71], [-6.36, 6.12, 21.41], [-4.24, 4.9, 24.52], [-6.36, 3.67, 26.23], [-6.36, 6.12, 28.26], [-4.24, 4.9, 29.92], [-6.36, 3.67, 31.63], [-6.36, 6.12, 33.35], [-4.26, 4.95, 35.04], [-6.28, 3.77, 37.07], [-6.24, 6.35, 39.12], [-8.48, 4.9, 7.2], [-10.6, 3.68, 8.91], [-8.48, -4.9, 10.92], [-8.49, 4.9, 12.58], [0.0, 0.0, 14.3], [-8.49, -4.9, 16.02], [-8.49, 4.9, 17.68], [0.0, 0.0, 19.71], [-8.49, -4.9, 21.41], [-8.49, 4.9, 24.52], [0.0, 0.0, 26.23], [-8.49, -4.9, 28.26], [-8.49, 4.9, 29.92], [0.0, 0.0, 31.63], [-8.49, -4.9, 33.35], [-8.48, 4.95, 35.26], [-10.56, 3.65, 37.05], [-8.5, -4.85, 38.8], [-8.48, -2.45, 7.2], [-2.12, 3.68, 8.91], [-2.12, 6.13, 10.92], [-8.49, -2.45, 12.58], [-2.12, 3.67, 14.3], [-2.12, 6.12, 16.02], [-8.49, -2.45, 17.68], [-2.12, 3.67, 19.71], [-2.12, 6.12, 21.41], [-8.49, -2.45, 24.52], [-2.12, 3.67, 26.23], [-2.12, 6.12, 28.26], [-8.49, -2.45, 29.92], [-2.12, 3.67, 31.63], [-2.12, 6.12, 33.35], [-8.55, -2.47, 35.27], [-2.21, 3.65, 37.02], [-2.4, 6.09, 39.13], [-2.12, 8.58, 7.2], [-4.24, 7.35, 8.91], [-2.12, -1.22, 10.92], [-2.12, 8.57, 12.58], [-4.24, 7.35, 14.3], [-2.12, -1.22, 16.02], [-2.12, 8.57, 17.68], [-4.24, 7.35, 19.71], [-2.12, -1.22, 21.41], [-2.12, 8.57, 24.52], [-4.24, 7.35, 26.23], [-2.12, -1.22, 28.26], [-2.12, 8.57, 29.92], [-4.24, 7.35, 31.63], [-2.12, -1.22, 33.35], [-2.17, 8.54, 35.07], [-4.25, 7.33, 36.8], [-1.95, -1.51, 39.13], [-7.83, 2.19, 50.4], [-9.31, 3.22, 48.22], [-7.67, 3.98, 47.12], [-7.84, 2.18, 45.95], [-9.3, 3.21, 44.76], [-7.66, 3.96, 43.54], [-7.84, 2.17, 42.38], [-9.32, 3.23, 41.37], [-6.53, -0.64, 50.4], [-8.0, 0.39, 48.22], [-6.37, 1.15, 47.12], [-6.53, -0.64, 45.95], [-8.0, 0.4, 44.75], [-6.37, 1.15, 43.51], [-6.53, -0.63, 42.37], [-7.97, 0.41, 41.21], [-4.73, 1.9, 50.4], [-6.21, 2.94, 48.22], [-4.57, 3.69, 47.12], [-4.74, 1.9, 45.95], [-6.2, 2.94, 44.75], [-4.59, 3.72, 43.51], [-4.75, 1.91, 42.38], [-6.23, 2.89, 41.23], [-5.22, -3.47, 50.4], [-6.7, -2.43, 48.22], [-5.06, -1.68, 47.12], [-5.23, -3.47, 45.95], [-6.69, -2.42, 44.76], [-5.04, -1.68, 43.51], [-5.22, -3.47, 42.35], [-6.71, -2.43, 41.35], [-3.43, -0.92, 50.4], [-4.9, 0.11, 48.22], [-3.27, 0.87, 47.12], [-3.43, -0.93, 45.95], [-4.9, 0.11, 44.75], [-3.29, 0.86, 43.54], [-3.45, -0.91, 42.33], [-4.94, 0.16, 41.22], [-1.63, 1.62, 50.4], [-3.11, 2.66, 48.22], [-1.47, 3.41, 47.12], [-1.64, 1.62, 45.95], [-3.12, 2.66, 44.76], [-1.48, 3.43, 43.57], [-1.64, 1.64, 42.44], [-3.09, 2.64, 41.37], [-6.04, 4.73, 50.4], [-7.51, 5.76, 48.22], [-5.88, 6.52, 47.12], [-6.04, 4.73, 45.95], [-7.49, 5.76, 44.75], [-5.87, 6.53, 43.5], [-6.04, 4.71, 42.32], [-7.54, 5.74, 41.36], [-4.24, 7.27, 50.4], [-3.6, -2.72, 48.22], [-4.08, 9.06, 47.12], [-4.25, 7.27, 45.95], [-3.59, -2.72, 44.74], [-4.09, 9.04, 43.51], [-4.25, 7.28, 42.27], [-3.6, -2.71, 41.24], [-2.45, 9.82, 50.4], [-1.8, -0.17, 48.22], [-0.17, 0.58, 47.12], [-2.45, 9.82, 45.95], [-1.81, -0.19, 44.76], [-0.18, 0.57, 43.57], [-2.47, 9.82, 42.37], [-1.81, -0.13, 41.38], [-7.02, -6.01, 50.4], [-8.49, -4.98, 48.22], [-6.86, -4.22, 47.12], [-7.02, -6.01, 45.95], [-8.49, -4.97, 44.77], [-6.85, -4.22, 43.56], [-7.03, -6.02, 42.42], [-8.5, -4.99, 41.4], [-2.94, 4.45, 50.4], [-4.41, 5.48, 48.22], [-2.78, 6.24, 47.12], [-2.94, 4.44, 45.95], [-4.41, 5.49, 44.74], [-2.79, 6.25, 43.5], [-2.94, 4.46, 42.35], [-4.4, 5.49, 41.23], [-9.63, -0.36, 50.4], [-2.62, 8.03, 48.22], [-9.47, 1.43, 47.12], [-9.63, -0.36, 45.95], [-2.62, 8.02, 44.74], [-9.48, 1.4, 43.51], [-9.62, -0.35, 42.33], [-2.62, 8.05, 41.24], [-8.32, -3.19, 50.4], [-1.31, 5.2, 48.22], [-8.16, -1.4, 47.12], [-8.33, -3.19, 45.95], [-1.31, 5.22, 44.75], [-8.16, -1.38, 43.54], [-8.31, -3.2, 42.41], [-1.27, 5.19, 41.36]], "relaxed_positions_A": [[-4.24, -2.45, 7.2], [-6.36, -3.67, 8.91], [-6.36, -1.22, 10.92], [-4.24, -2.45, 12.58], [-6.36, -3.67, 14.3], [-6.36, -1.22, 16.02], [-4.24, -2.45, 17.68], [-6.36, -3.67, 19.71], [-6.36, -1.22, 21.41], [-4.24, -2.45, 24.52], [-6.36, -3.67, 26.23], [-6.36, -1.22, 28.26], [-4.24, -2.45, 29.92], [-6.36, -3.67, 31.63], [-6.36, -1.22, 33.35], [-4.25, -2.44, 35.0], [-6.39, -3.65, 37.01], [-6.46, -1.12, 39.02], [-6.36, 1.23, 7.2], [-8.48, 0.0, 8.91], [-8.48, 2.45, 10.92], [-6.36, 1.22, 12.58], [-8.49, 0.0, 14.3], [-8.49, 2.45, 16.02], [-6.36, 1.22, 17.68], [-8.49, 0.0, 19.71], [-8.49, 2.45, 21.41], [-6.36, 1.22, 24.52], [-8.49, 0.0, 26.23], [-8.49, 2.45, 28.26], [-6.36, 1.22, 29.92], [-8.49, 0.0, 31.63], [-8.49, 2.45, 33.35], [-6.38, 1.24, 35.06], [-8.59, 0.01, 37.13], [-8.28, 2.43, 39.02], [-2.12, 1.23, 7.2], [-4.24, 0.0, 8.91], [-4.24, 2.45, 10.92], [-2.12, 1.22, 12.58], [-4.24, 0.0, 14.3], [-4.24, 2.45, 16.02], [-2.12, 1.22, 17.68], [-4.24, 0.0, 19.71], [-4.24, 2.45, 21.41], [-2.12, 1.22, 24.52], [-4.24, 0.0, 26.23], [-4.24, 2.45, 28.26], [-2.12, 1.22, 29.92], [-4.24, 0.0, 31.63], [-4.24, 2.45, 33.35], [-2.17, 1.22, 35.15], [-4.21, -0.12, 37.14], [-4.32, 2.27, 39.0], [-4.24, 4.9, 7.2], [-6.36, 3.68, 8.91], [-6.36, 6.13, 10.92], [-4.24, 4.9, 12.58], [-6.36, 3.67, 14.3], [-6.36, 6.12, 16.02], [-4.24, 4.9, 17.68], [-6.36, 3.67, 19.71], [-6.36, 6.12, 21.41], [-4.24, 4.9, 24.52], [-6.36, 3.67, 26.23], [-6.36, 6.12, 28.26], [-4.24, 4.9, 29.92], [-6.36, 3.67, 31.63], [-6.36, 6.12, 33.35], [-4.27, 4.89, 35.01], [-6.31, 3.74, 37.06], [-6.21, 6.29, 39.07], [-8.48, 4.9, 7.2], [-10.6, 3.68, 8.91], [-8.48, -4.9, 10.92], [-8.49, 4.9, 12.58], [0.0, 0.0, 14.3], [-8.49, -4.9, 16.02], [-8.49, 4.9, 17.68], [0.0, 0.0, 19.71], [-8.49, -4.9, 21.41], [-8.49, 4.9, 24.52], [0.0, 0.0, 26.23], [-8.49, -4.9, 28.26], [-8.49, 4.9, 29.92], [0.0, 0.0, 31.63], [-8.49, -4.9, 33.35], [-8.48, 4.87, 35.12], [-10.53, 3.65, 37.04], [-8.48, -4.92, 38.74], [-8.48, -2.45, 7.2], [-2.12, 3.68, 8.91], [-2.12, 6.13, 10.92], [-8.49, -2.45, 12.58], [-2.12, 3.67, 14.3], [-2.12, 6.12, 16.02], [-8.49, -2.45, 17.68], [-2.12, 3.67, 19.71], [-2.12, 6.12, 21.41], [-8.49, -2.45, 24.52], [-2.12, 3.67, 26.23], [-2.12, 6.12, 28.26], [-8.49, -2.45, 29.92], [-2.12, 3.67, 31.63], [-2.12, 6.12, 33.35], [-8.46, -2.41, 35.12], [-2.14, 3.61, 37.0], [-2.35, 6.13, 39.07], [-2.12, 8.58, 7.2], [-4.24, 7.35, 8.91], [-2.12, -1.22, 10.92], [-2.12, 8.57, 12.58], [-4.24, 7.35, 14.3], [-2.12, -1.22, 16.02], [-2.12, 8.57, 17.68], [-4.24, 7.35, 19.71], [-2.12, -1.22, 21.41], [-2.12, 8.57, 24.52], [-4.24, 7.35, 26.23], [-2.12, -1.22, 28.26], [-2.12, 8.57, 29.92], [-4.24, 7.35, 31.63], [-2.12, -1.22, 33.35], [-2.12, 8.56, 34.99], [-4.24, 7.33, 36.67], [-2.01, -1.49, 39.07], [-7.83, 2.19, 50.41], [-9.3, 3.23, 48.23], [-7.67, 3.98, 47.13], [-7.84, 2.19, 45.96], [-9.3, 3.22, 44.76], [-7.66, 3.97, 43.54], [-7.84, 2.18, 42.36], [-9.31, 3.22, 41.36], [-6.52, -0.64, 50.41], [-8.0, 0.4, 48.23], [-6.37, 1.15, 47.13], [-6.53, -0.64, 45.96], [-8.0, 0.4, 44.75], [-6.37, 1.15, 43.51], [-6.52, -0.63, 42.35], [-7.96, 0.42, 41.21], [-4.73, 1.91, 50.41], [-6.2, 2.94, 48.23], [-4.57, 3.7, 47.13], [-4.73, 1.91, 45.96], [-6.2, 2.94, 44.75], [-4.59, 3.72, 43.52], [-4.74, 1.92, 42.35], [-6.22, 2.89, 41.22], [-5.22, -3.46, 50.41], [-6.69, -2.43, 48.23], [-5.06, -1.67, 47.13], [-5.22, -3.46, 45.96], [-6.69, -2.42, 44.76], [-5.03, -1.67, 43.52], [-5.21, -3.47, 42.34], [-6.69, -2.42, 41.36], [-3.42, -0.92, 50.41], [-4.9, 0.12, 48.23], [-3.26, 0.87, 47.13], [-3.43, -0.92, 45.96], [-4.9, 0.12, 44.75], [-3.28, 0.87, 43.55], [-3.43, -0.91, 42.31], [-4.94, 0.15, 41.21], [-1.63, 1.63, 50.41], [-3.1, 2.66, 48.23], [-1.47, 3.42, 47.13], [-1.63, 1.62, 45.96], [-3.11, 2.67, 44.76], [-1.47, 3.42, 43.57], [-1.63, 1.64, 42.38], [-3.11, 2.65, 41.37], [-6.03, 4.73, 50.41], [-7.51, 5.77, 48.23], [-5.88, 6.52, 47.13], [-6.04, 4.73, 45.96], [-7.5, 5.77, 44.76], [-5.87, 6.54, 43.52], [-6.05, 4.73, 42.31], [-7.52, 5.75, 41.35], [-4.24, 7.28, 50.41], [-3.59, -2.71, 48.23], [-4.08, 9.07, 47.13], [-4.24, 7.28, 45.96], [-3.59, -2.71, 44.75], [-4.08, 9.05, 43.52], [-4.24, 7.28, 42.29], [-3.6, -2.71, 41.25], [-2.44, 9.82, 50.41], [-1.8, -0.17, 48.23], [-0.16, 0.59, 47.13], [-2.45, 9.82, 45.96], [-1.81, -0.18, 44.76], [-0.17, 0.58, 43.57], [-2.47, 9.82, 42.35], [-1.81, -0.14, 41.36], [-7.01, -6.01, 50.41], [-8.49, -4.97, 48.23], [-6.86, -4.22, 47.13], [-7.02, -6.01, 45.96], [-8.49, -4.97, 44.77], [-6.85, -4.21, 43.56], [-7.03, -6.01, 42.38], [-8.49, -4.97, 41.39], [-2.93, 4.45, 50.41], [-4.41, 5.49, 48.23], [-2.78, 6.24, 47.13], [-2.94, 4.45, 45.96], [-4.41, 5.49, 44.75], [-2.79, 6.25, 43.52], [-2.94, 4.47, 42.34], [-4.4, 5.49, 41.26], [-9.62, -0.35, 50.41], [-2.61, 8.03, 48.23], [-9.47, 1.44, 47.13], [-9.63, -0.36, 45.96], [-2.62, 8.03, 44.75], [-9.48, 1.42, 43.53], [-9.62, -0.36, 42.32], [-2.61, 8.05, 41.26], [-8.32, -3.18, 50.41], [-1.31, 5.2, 48.23], [-8.16, -1.39, 47.13], [-8.32, -3.18, 45.96], [-1.31, 5.22, 44.76], [-8.16, -1.38, 43.54], [-8.32, -3.18, 42.38], [-1.28, 5.21, 41.35]], "largest_force_eV_per_A": 0.058}, "notes_on_the_results": {"warnings": ["The Fermi level has reached r²SCAN's own conduction band, whose carriers hold it back, so the barriers are less sure. The edges are read just behind the relaxed atoms.", "A negative barrier's size isn't reliable, since the edges were corrected after the charge had settled, and the k-mesh misses the band's extremum. It means that there is little or no barrier, and that the other is about the gap."]}, "run_times": ["structure search with the learned potential PET-MAD and D3 (230 atoms): 388 s on 16 vCPUs (AMD EPYC).", "r²SCAN+rVV10 potentials and edges of a bulk crystal in our DFT code (9 atoms): 9 s on 16 vCPUs (AMD EPYC).", "HSE06 band edges of a bulk crystal in our DFT code (9 atoms): 17 s on 16 vCPUs (AMD EPYC).", "r²SCAN+rVV10 relaxation of a slab in our DFT code, 5 runs (104 to 230 atoms): 55 to 1,259 s each on 16 vCPUs (AMD EPYC).", "r²SCAN+rVV10 single point of a slab in our DFT code, 2 runs (230 atoms): 700 to 737 s each on 60 vCPUs (AMD EPYC).", "r²SCAN+rVV10 single point of a slab in our DFT code, 3 runs (104 to 126 atoms): 49 to 403 s each on 16 vCPUs (Intel Xeon)."]}